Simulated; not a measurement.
{"formula": "Ra2AlCmO5", "space_group": "P2_1/m", "property": "magnetic ordering temperature, exchange couplings and magnons", "method": {"name": "r²SCAN fit to collinear orders' energies, with a classical Monte Carlo", "program": "The DFT code and UppASD 6.0.2", "known_error": "Our tests had too few crystals with such spins to give its error."}, "notes": ["These values belong to the calculated collinear order, which may well not be the real one, and another order would have others.", "The couplings are from the energies of collinear orders, with the relaxed crystal held. 17 runs were made, in cells of up to 36 atoms. The k-meshes have 18 to 36 points.", "The Curie–Weiss temperature is much rougher than an ordering temperature, and can have the wrong sign where couplings compete.", "With the same couplings, quantum spins S would have mean-field and Curie–Weiss temperatures (S + 1)/S times as large as these classical ones.", "The remaining notes are on the crystal's structure and ground state.", "Nearly all the compounds of Cm and Ra from which the hull is built are copies of like elements' compounds, so a missing competing phase is likelier than usual.", "The gap in r²SCAN is typically 20 to 30% too narrow, by our tests.", "With spin–orbit coupling a gap in r²SCAN is usually too narrow, so it needn't be nearer the real one than the gap without.", "r²SCAN can choose the wrong magnetic order, or give one to a crystal that really has none."], "caution": "Some of these results are doubtful; see the notes after them.", "values": {"neel_temperature_K": null}, "structure": {"cell": {"a": 7.445, "b": 6.223, "c": 7.625, "beta": 117.72}, "sites": [["Ra", "2e", 0.1652, 0.25, 0.3655], ["Ra", "2e", 0.6257, 0.25, 0.8836], ["Al", "2e", 0.6669, 0.25, 0.3375], ["Cm", "2e", 0.1065, 0.25, 0.8527], ["O", "2a", 0, 0, 0], ["O", "2e", 0.4027, 0.25, 0.1733], ["O", "2e", 0.7457, 0.25, 0.5946], ["O", "4f", 0.2349, 0.5185, 0.7254]], "relaxed_in": "r²SCAN", "starting_structure": "a guess, made by putting other elements into another crystal's structure, with its cell estimated from like compounds, by learned potentials and a fit to DFT's volumes"}, "ground_state": {"method": "r²SCAN", "program": "dft", "energy_above_hull_meV_per_atom": 0, "magnetic_order": "antiferromagnetic"}, "notes_on_the_results": {"notes": ["Because of the f moments of Cm, none of the figures below is given as a value.", "They are fitted to E = −Σ J e·e over pairs of unit vectors, so a positive J favours parallel spins. There are 7 couplings, out to 7.8 Å, which take in those of longer bonds. Of the couplings, 3 are too small to tell from none, and taken as none. The fit misses the energies by 0.01 meV per spin, where those energies span 6.6 meV per spin. The spins are Cm 7.0 μB, by the orders' net moments. Spin–orbit coupling is left out, and the functional describes the f moments of Cm badly, so what follows may be far from the truth.", "The chief couplings in meV, each with the first atom's number of such neighbours and how their spins lie: Cm–Cm −3.23 (2 at 4.53 Å, opposed), −0.04 (2 at 5.76 Å, opposed), −0.05 (2 at 6.22 Å, parallel), −0.01 (2 at 7.45 Å, parallel).", "All of one atom's couplings add up to: Cm +6.42 meV. In such a sum each counts as positive where it favours this order. In the model, parallel spins lie 6.5 meV per spin above this order, with the structure held.", "Cooled in UppASD, the model ends in another collinear order, 0.03 meV per spin below this order. That gain is 0.8% of the cooled state's energy. In that state the Cm–Cm pairs at 7.45 Å that are parallel in this order have a mean cosine of −1.00.", "In a classical Monte Carlo (UppASD) the cooled state orders at 4.1 K, against 25 K in mean field. That state isn't the collinear order that was calculated, but is nearly level with it and has no net moment either. In one direction its order has next to no stiffness, since its layers or chains are hardly coupled or since couplings cancel, and a lone layer or chain of such spins never quite orders. So the Monte Carlo's figure is only an estimate: the temperature at which the order spreads across the finite sample that was simulated, or across one of its layers. Whether and where the real crystal orders would depend on its anisotropy and on quantum fluctuations, which are left out. The Curie–Weiss temperature is −26 K for these classical spins.", "The remaining notes are on the crystal's structure and ground state.", "The crystal's relaxation began in space group P2_1 with 18 atoms in the primitive cell, and ended within 0.03 Å of the higher symmetry of space group P2_1/m."]}, "run_times": {"this_property": ["r²SCAN single point, 2 runs (18 atoms, 36 k-points, spin-polarised): 65 to 91 s each on 4 vCPUs (Intel Xeon).", "r²SCAN single point, 15 runs (36 atoms, 18 k-points, spin-polarised): 28 to 78 s each on 16 vCPUs (Intel Xeon), summing to 13 min.", "UppASD, classical Heisenberg Monte Carlo temperature scan with the model's ground state (2 spins and 8 couplings per cell, supercells of some thousands of spins): 27 s on 16 vCPUs (Intel Xeon).", "Together these used 3.8 vCPU-hours."]}}